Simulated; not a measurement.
{"subject": "Diffusion of Ga along the Σ5 (210)[001] symmetric tilt boundary of Al (fcc)", "series": ["Solutes and the host's own atoms diffusing along the Σ5 (210)[001] symmetric tilt boundary of Al (fcc), in which the moving element changes", "Diffusion of Ga along grain boundaries of Al (fcc), in which the boundary changes", "Diffusion of Ga along the Σ5 (210)[001] symmetric tilt boundary of metals, in which the host changes"], "method": "Plane-wave PAW r²SCAN, at a cutoff of 360 eV, with no spin–orbit coupling, zero-point energy, tunnelling or entropy. The periodic cell has 160 sites and one defect, 8.9 Å from its images. Its size is fixed, as are the atoms at its second boundary, 14.8 Å away. The perfect crystal's cell has 108 sites, and meshes that are about as dense. A learned potential proposed the defect's forms and the hops between them, some of several atoms at once, within about 4.5 Å of the boundary. An optimiser of ours then relaxed on r²SCAN's forces the forms that might be lowest, and the forms and saddles of the lowest routes, aiming at 0.03 eV/Å, on 4 k-points and with a Gaussian smearing of 0.25 eV. Those runs had no spin. It passed by those of the host's hops that the potential, corrected by the case's DFT results, put about 0.3 eV or more under their route's top. Each relaxed hop was traced from end to end, in steps that move no atom by more than about 1 Å, so a short one may have no points but its ends and its top. No frequencies were calculated. Each energy is a single point on 21 k-points, with a search for lower electronic states, extrapolated from a smearing of 0.15 eV. There the program solves a few k-points and interpolates to the rest, and the search's trials take a coarser mesh. The other methods are such single points on r²SCAN's deciding structures, on 21 k-points, scaled to their own volume of Al: PBEsol (300 eV, lengths × 1.0048) and RPBE (300 eV, lengths × 1.0177). Lengths, charges and moments are r²SCAN's. A route is a chain of hops that carries Ga on without end, at least partly along the named direction, and its migration barrier is its highest point over that defect's lowest form. A guest and its vacancy or extra atom travel together, within about half the cell's width, so routes on which they part are left out. Each activation energy counts from the lowest state in its own cell, so where the boundary binds the mover it can have a higher one than the crystal and still carry more. An activation energy adds the cost of forming that defect from the lowest state of Ga in the same cell, with the host's atoms taken from or given to the perfect crystal.", "known_errors": "In random cases without a gap, a second search, twice as hard and on another potential, changed the easiest direction's value by 0.03 eV on average (2% of the mean value), and by over 0.1 eV in 4 of 32, and the other direction's by 0.02 eV on average (1% of the mean value), and by over 0.1 eV in 3 of 32. In tests, mostly of metals' grain boundaries, a new search in a cell of about twice the area changed the easiest direction's value by 0.15 eV on average (8% of the mean value), and by over 0.1 eV in 7 of 12, and the other direction's by 0.13 eV on average (6% of the mean value), and by over 0.1 eV in 3 of 11. One ordered boundary or interface at 0 K isn't a real one, which is more disordered and has many routes.", "lab_check": "This sort missed its lab check, of activation energies in metals. Differences between guests in one metal were off by 0.41 eV, or 148% of their measured size. Differences between metals' self-diffusion were off by 0.50 eV, or 54% of their measured size. Most guests' measurements are of the triple product, which includes segregation, and were compared with the route's top over the guest in the perfect crystal. The median of three of our higher-energy boundaries stood for a polycrystal. Each was taken in its easiest direction, though a real polycrystal needs the harder ones too.", "clean_boundary": {"method": "r²SCAN", "crystal": "fcc", "sigma": 5, "disorientation_deg": 36.87, "energy_J_m2": 0.65, "excess_volume_A": 0.49, "work_of_separation_J_m2": 1.67, "roomiest_hole_radius_A": 2.34, "roomiest_hole_radius_in_the_bulk_A": 2.0, "repeat_in_coincidence_cells": 1, "found_by": "A search of 1,592 trials on interatomic potentials, ranked by the learned PET-MAD, varied the grains' slide, the boundary's number of atoms and its repeat, at the crystal's composition. r²SCAN relaxed the lowest candidates, and this is the lowest of those that ended soundly, or the simplest that ties with it."}, "doubts": ["Some of these results are doubtful; see the notes after them."], "in_the_perfect_crystal": [{"defect": "Ga on a site", "searched": {"PET-MAD": {"starts": 5, "forms": 1}, "r²SCAN": {"forms": 1}}, "forms": [{"form": "A", "Ga": {"neighbours_A": {"Al": [2.83, 2.83, 2.83, 2.83, 2.83, 2.83, 2.83, 2.83, 2.83, 2.83, 2.83, 2.84]}, "next_atom_beyond_those_A": 3.99, "Voronoi_volume_A3": 16.1, "from_the_nearest_Al_site_A": 0.0}, "over_the_lowest_form_eV": {"r²SCAN": 0.0}}], "lowest_form_over_the_lowest_state_of_Ga_here_eV": {"r²SCAN": 0.0, "PBEsol": 0.0, "RPBE": 0.0}}, {"defect": "Ga in place of Al, with one Al vacancy", "searched": {"PET-MAD": {"starts": 20, "forms": 8, "paths": 22}, "r²SCAN": {"forms": 4, "paths": 3, "further_tops_looked_at": 3}}, "forms": [{"form": "A", "Ga": {"neighbours_A": {"Al": [2.76, 2.76, 2.77, 2.77, 2.83, 2.84, 2.87, 2.87, 2.87, 2.87, 2.9]}, "next_atom_beyond_those_A": 3.9, "Voronoi_volume_A3": 17.3, "from_the_nearest_Al_site_A": 0.1}, "emptiest_Al_site_before_it_was_emptied": {"neighbours_A": {"Al": [2.82, 2.82, 2.82, 2.82, 2.82, 2.82, 2.82, 2.82, 2.82, 2.82, 2.82, 2.82]}, "next_atom_beyond_those_A": 3.99, "Voronoi_volume_A3": 15.9}, "nearest_atom_to_that_site_now_A": 2.73, "Ga_to_that_A": 2.73, "over_the_lowest_form_eV": {"r²SCAN": 0.0}}, {"form": "B", "Ga": {"neighbours_A": {"Al": [2.83, 2.83, 2.83, 2.83, 2.83, 2.83, 2.83, 2.83, 2.85, 2.85, 2.85, 2.85]}, "next_atom_beyond_those_A": 3.99, "Voronoi_volume_A3": 16.2, "from_the_nearest_Al_site_A": 0.0}, "emptiest_Al_site_before_it_was_emptied": {"neighbours_A": {"Al": [2.82, 2.82, 2.82, 2.82, 2.82, 2.82, 2.82, 2.82, 2.82, 2.82, 2.82, 2.82]}, "next_atom_beyond_those_A": 3.99, "Voronoi_volume_A3": 15.9}, "nearest_atom_to_that_site_now_A": 2.78, "Ga_to_that_A": 8.47, "over_the_lowest_form_eV": {"r²SCAN": 0.09}}, {"form": "C", "Ga": {"neighbours_A": {"Al": [2.82, 2.83, 2.83, 2.83, 2.83, 2.83, 2.83, 2.83, 2.84, 2.84, 2.85, 2.86]}, "next_atom_beyond_those_A": 3.99, "Voronoi_volume_A3": 16.1, "from_the_nearest_Al_site_A": 0.0}, "emptiest_Al_site_before_it_was_emptied": {"neighbours_A": {"Al": [2.82, 2.82, 2.82, 2.82, 2.82, 2.82, 2.82, 2.82, 2.82, 2.82, 2.82, 2.82]}, "next_atom_beyond_those_A": 3.99, "Voronoi_volume_A3": 15.9}, "nearest_atom_to_that_site_now_A": 2.77, "Ga_to_that_A": 4.89, "over_the_lowest_form_eV": {"r²SCAN": 0.09}}], "lowest_form_over_the_lowest_state_of_Ga_here_eV": {"r²SCAN": 0.64, "PBEsol": 0.69, "RPBE": 0.56}, "main_hops": [{"hop": 1, "between_forms": ["A", "A"], "atoms_that_move_A": [["Ga", 2.63]], "Ga_at_the_top": {"neighbours_A": {"Al": [2.56, 2.56, 2.56, 2.56]}, "next_atom_beyond_those_A": 3.09, "Voronoi_volume_A3": 19.9}, "top_over_its_two_ends_eV": {"r²SCAN": [0.45, 0.45]}, "top_over_the_lowest_form_eV": {"r²SCAN": 0.45}}, {"hop": 2, "between_forms": ["A", "C"], "atoms_that_move_A": [["Al", 2.72]], "Al_at_the_top": {"neighbours_A": {"Al": [2.58, 2.58, 2.59, 2.59, 3.04, 3.05, 3.07, 3.07]}, "next_atom_beyond_those_A": 3.68, "Voronoi_volume_A3": 19.9}, "top_over_its_two_ends_eV": {"r²SCAN": [0.78, 0.68]}, "top_over_the_lowest_form_eV": {"r²SCAN": 0.78}}], "lowest_route_in_any_direction": {"hops_in_a_repeat": 7, "repeat_A": 2.83, "highest_hop": 2, "migration_barrier_eV": {"r²SCAN": 0.78, "PBEsol": 0.63, "RPBE": 0.61}}}, {"defect": "Ga as an interstitial, or on a site beside an interstitial Al atom", "not_calculated": "The learned potential put this defect's forms, and any routes that it found, over 1 eV above another's."}], "at_the_boundary": [{"defect": "Ga on a site", "searched": {"PET-MAD": {"starts": 21, "forms": 5}, "r²SCAN": {"forms": 2}}, "forms": [{"form": "A", "Ga": {"height_A": 1.27, "neighbours_A": {"Al": [2.51, 2.72, 2.72, 2.73, 2.76, 2.76, 2.77, 3.01, 3.04, 3.05]}, "next_atom_beyond_those_A": 3.85, "Voronoi_volume_A3": 17.0, "from_the_nearest_Al_site_A": 0.02}, "over_the_lowest_form_eV": {"r²SCAN": 0.0}}], "lowest_form_over_the_lowest_state_of_Ga_here_eV": {"r²SCAN": 0.0, "PBEsol": 0.0, "RPBE": 0.0}}, {"defect": "Ga in place of Al, with one Al vacancy", "searched": {"PET-MAD": {"starts": 115, "forms": 90, "paths": 245}, "r²SCAN": {"forms": 17, "paths": 14, "further_tops_looked_at": 18}}, "forms": [{"form": "A", "Ga": {"height_A": 1.27, "neighbours_A": {"Al": [2.5, 2.7, 2.7, 2.7, 2.76, 2.79, 2.81, 2.98, 2.98, 3.02]}, "next_atom_beyond_those_A": 3.82, "Voronoi_volume_A3": 16.7, "from_the_nearest_Al_site_A": 0.02}, "emptiest_Al_site_before_it_was_emptied": {"height_A": 1.27, "neighbours_A": {"Al": [2.54, 2.73, 2.73, 2.73, 2.76, 2.78, 2.78, 2.94, 2.99, 2.99]}, "next_atom_beyond_those_A": 3.86, "Voronoi_volume_A3": 16.9}, "nearest_atom_to_that_site_now_A": 2.13, "Ga_to_that_A": 4.89, "over_the_lowest_form_eV": {"r²SCAN": 0.0}}, {"form": "B", "Ga": {"height_A": 1.28, "neighbours_A": {"Al": [2.5, 2.7, 2.71, 2.73, 2.75, 2.77, 2.77, 2.99, 3.01, 3.03]}, "next_atom_beyond_those_A": 3.82, "Voronoi_volume_A3": 16.8, "from_the_nearest_Al_site_A": 0.01}, "emptiest_Al_site_before_it_was_emptied": {"height_A": 1.27, "neighbours_A": {"Al": [2.54, 2.73, 2.73, 2.73, 2.76, 2.78, 2.78, 2.94, 2.99, 2.99]}, "next_atom_beyond_those_A": 3.86, "Voronoi_volume_A3": 16.9}, "nearest_atom_to_that_site_now_A": 2.11, "Ga_to_that_A": 4.0, "over_the_lowest_form_eV": {"r²SCAN": 0.0}}, {"form": "C", "Ga": {"height_A": 1.27, "neighbours_A": {"Al": [2.5, 2.7, 2.71, 2.73, 2.74, 2.77, 2.77, 3.0, 3.02, 3.03]}, "next_atom_beyond_those_A": 3.84, "Voronoi_volume_A3": 16.8, "from_the_nearest_Al_site_A": 0.04}, "emptiest_Al_site_before_it_was_emptied": {"height_A": 1.27, "neighbours_A": {"Al": [2.54, 2.73, 2.73, 2.73, 2.76, 2.78, 2.78, 2.94, 2.99, 2.99]}, "next_atom_beyond_those_A": 3.86, "Voronoi_volume_A3": 16.9}, "nearest_atom_to_that_site_now_A": 2.09, "Ga_to_that_A": 4.76, "over_the_lowest_form_eV": {"r²SCAN": 0.01}}, {"form": "D", "Ga": {"height_A": 1.79, "neighbours_A": {"Al": [2.74, 2.75, 2.81, 2.82, 2.82, 2.83, 2.96, 3.02, 3.02, 3.03]}, "next_atom_beyond_those_A": 3.69, "Voronoi_volume_A3": 19.0, "from_the_nearest_Al_site_A": 0.23}, "emptiest_Al_site_before_it_was_emptied": {"height_A": 1.27, "neighbours_A": {"Al": [2.54, 2.73, 2.73, 2.73, 2.76, 2.78, 2.78, 2.94, 2.99, 2.99]}, "next_atom_beyond_those_A": 3.86, "Voronoi_volume_A3": 16.9}, "nearest_atom_to_that_site_now_A": 2.14, "Ga_to_that_A": 2.58, "over_the_lowest_form_eV": {"r²SCAN": 0.04}}, {"form": "E", "Ga": {"height_A": 1.87, "neighbours_A": {"Al": [2.77, 2.78, 2.79, 2.79, 2.84, 2.86, 2.93, 2.95, 2.96, 3.0]}, "next_atom_beyond_those_A": 3.77, "Voronoi_volume_A3": 19.1, "from_the_nearest_Al_site_A": 0.14}, "emptiest_Al_site_before_it_was_emptied": {"height_A": 1.27, "neighbours_A": {"Al": [2.54, 2.73, 2.73, 2.73, 2.76, 2.78, 2.78, 2.94, 2.99, 2.99]}, "next_atom_beyond_those_A": 3.86, "Voronoi_volume_A3": 16.9}, "nearest_atom_to_that_site_now_A": 2.15, "Ga_to_that_A": 2.65, "over_the_lowest_form_eV": {"r²SCAN": 0.06}}, {"form": "F", "Ga": {"height_A": 1.94, "neighbours_A": {"Al": [2.74, 2.76, 2.76, 2.81, 2.86, 2.88, 2.89, 2.89, 2.9, 2.92, 2.92]}, "next_atom_beyond_those_A": 3.92, "Voronoi_volume_A3": 17.4, "from_the_nearest_Al_site_A": 0.04}, "emptiest_Al_site_before_it_was_emptied": {"height_A": 1.27, "neighbours_A": {"Al": [2.54, 2.73, 2.73, 2.73, 2.76, 2.78, 2.78, 2.94, 2.99, 2.99]}, "next_atom_beyond_those_A": 3.86, "Voronoi_volume_A3": 16.9}, "nearest_atom_to_that_site_now_A": 2.12, "Ga_to_that_A": 4.86, "over_the_lowest_form_eV": {"r²SCAN": 0.11}}, {"form": "G", "Ga": {"height_A": 1.32, "neighbours_A": {"Al": [2.51, 2.66, 2.67, 2.74, 2.78, 2.8, 3.01, 3.05, 3.08]}, "next_atom_beyond_those_A": 3.82, "Voronoi_volume_A3": 19.3, "from_the_nearest_Al_site_A": 0.09}, "emptiest_Al_site_before_it_was_emptied": {"height_A": 1.97, "neighbours_A": {"Al": [2.76, 2.78, 2.78, 2.83, 2.83, 2.86, 2.87, 2.88, 2.88, 2.93, 2.93]}, "next_atom_beyond_those_A": 3.93, "Voronoi_volume_A3": 17.5}, "nearest_atom_to_that_site_now_A": 2.57, "Ga_to_that_A": 2.73, "over_the_lowest_form_eV": {"r²SCAN": 0.14}}], "lowest_form_over_the_lowest_state_of_Ga_here_eV": {"r²SCAN": 0.43, "PBEsol": 0.43, "RPBE": 0.39}, "main_hops": [{"hop": 1, "between_forms": ["E", "G"], "atoms_that_move_A": [["Ga", 2.61]], "Ga_at_the_top": {"height_A": 1.27, "neighbours_A": {"Al": [2.56, 2.63, 2.66, 2.72, 2.97, 3.05, 3.21]}, "next_atom_beyond_those_A": 3.38, "Voronoi_volume_A3": 20.9}, "top_over_its_two_ends_eV": {"r²SCAN": [0.19, 0.11]}, "top_over_the_lowest_form_eV": {"r²SCAN": 0.25}}, {"hop": 2, "between_forms": ["one that isn't listed", "A"], "atoms_that_move_A": [["Al", 2.64]], "Al_at_the_top": {"height_A": 1.29, "neighbours_A": {"Al": [2.6, 2.65, 2.65, 2.73, 2.89, 2.93]}, "next_atom_beyond_those_A": 3.3, "Voronoi_volume_A3": 20.4}, "top_over_the_lowest_form_eV": {"r²SCAN": 0.28}}, {"hop": 3, "between_forms": ["G", "A"], "atoms_that_move_A": [["Al", 2.45]], "Al_at_the_top": {"height_A": 1.36, "neighbours_A": {"Al": [2.62, 2.63, 2.67, 2.67, 2.73]}, "next_atom_beyond_those_A": 3.17, "Voronoi_volume_A3": 20.7}, "top_over_its_two_ends_eV": {"r²SCAN": [0.21, 0.35]}, "top_over_the_lowest_form_eV": {"r²SCAN": 0.35}}, {"hop": 4, "between_forms": ["E", "D"], "atoms_that_move_A": [["Al", 2.68], ["Al", 2.65]], "Al_at_the_top": {"height_A": 1.24, "neighbours_A": {"Al": [2.63, 2.68, 2.69, 2.72, 2.72, 2.91, 2.91, 2.98]}, "next_atom_beyond_those_A": 3.39, "Voronoi_volume_A3": 18.4}, "top_over_its_two_ends_eV": {"r²SCAN": [0.31, 0.33]}, "top_over_the_lowest_form_eV": {"r²SCAN": 0.37}}, {"hop": 5, "between_forms": ["B", "E"], "atoms_that_move_A": [["Ga", 2.65], ["Al", 2.65]], "Ga_at_the_top": {"height_A": 1.31, "neighbours_A": {"Al": [2.57, 2.62, 2.65, 2.69, 2.72, 2.79]}, "next_atom_beyond_those_A": 3.12, "Voronoi_volume_A3": 18.5}, "top": "A saddle that converged only to 0.10 eV/Å.", "top_over_its_two_ends_eV": {"r²SCAN": [0.39, 0.34]}, "top_over_the_lowest_form_eV": {"r²SCAN": 0.4}}, {"hop": 6, "between_forms": ["B", "one that isn't listed"], "atoms_that_move_A": [["Al", 2.46]], "Al_at_the_top": {"height_A": 1.36, "neighbours_A": {"Al": [2.62, 2.62, 2.67, 2.68, 2.71]}, "next_atom_beyond_those_A": 3.13, "Voronoi_volume_A3": 20.6}, "top_over_the_lowest_form_eV": {"r²SCAN": 0.41}}, {"hop": 7, "between_forms": ["D", "one that isn't listed"], "atoms_that_move_A": [["Al", 2.62]], "Al_at_the_top": {"height_A": 1.28, "neighbours_A": {"Al": [2.59, 2.65, 2.67, 2.75, 2.9, 2.99, 3.26, 3.28, 3.36], "Ga": [3.24]}, "next_atom_beyond_those_A": 3.71, "Voronoi_volume_A3": 20.7}, "top_over_the_lowest_form_eV": {"r²SCAN": 0.42}}, {"hop": 8, "between_forms": ["F", "one that isn't listed"], "atoms_that_move_A": [["Al", 2.63]], "Al_at_the_top": {"height_A": 1.27, "neighbours_A": {"Al": [2.59, 2.64, 2.67, 2.75, 2.94, 2.97, 3.15]}, "next_atom_beyond_those_A": 3.3, "Voronoi_volume_A3": 20.7}, "top_over_the_lowest_form_eV": {"r²SCAN": 0.47}}, {"hop": 9, "between_forms": ["E", "F"], "atoms_that_move_A": [["Al", 2.7], ["Al", 2.66]], "Al_at_the_top": {"height_A": 1.23, "neighbours_A": {"Al": [2.62, 2.66, 2.71, 2.72, 2.74, 2.88, 2.91], "Ga": [3.0]}, "next_atom_beyond_those_A": 3.45, "Voronoi_volume_A3": 18.5}, "top_over_its_two_ends_eV": {"r²SCAN": [0.41, 0.36]}, "top_over_the_lowest_form_eV": {"r²SCAN": 0.47}}], "lowest_route_along_[001]": {"hops_in_a_repeat": 8, "repeat_A": {"[001]": 3.99, "[1-20]": 0.0}, "highest_hop": 4, "migration_barrier_eV": {"r²SCAN": 0.37, "PBEsol": 0.35, "RPBE": 0.28}}, "lowest_route_along_[1-20]": {"hops_in_a_repeat": 8, "repeat_A": {"[001]": 2.0, "[1-20]": 4.47}, "highest_hop": 9, "migration_barrier_eV": {"r²SCAN": 0.47, "PBEsol": 0.43, "RPBE": 0.35}}}, {"defect": "Ga as an interstitial, or on a site beside an interstitial Al atom", "searched": {"PET-MAD": {"starts": 112, "forms": 40, "paths": 793}, "r²SCAN": {"forms": 12, "paths": 13, "further_tops_looked_at": 11}}, "forms": [{"form": "A", "Ga": {"height_A": 0.01, "neighbours_A": {"Al": [2.5, 2.5, 2.61, 2.62, 2.62, 2.62, 2.73, 2.87, 2.87]}, "next_atom_beyond_those_A": 3.35, "Voronoi_volume_A3": 14.7, "from_the_nearest_Al_site_A": 2.23}, "over_the_lowest_form_eV": {"r²SCAN": 0.0}}, {"form": "B", "Ga": {"height_A": 1.29, "neighbours_A": {"Al": [2.59, 2.62, 2.62, 2.68, 2.72, 2.77, 2.84, 2.88, 3.1, 3.16, 3.31]}, "next_atom_beyond_those_A": 3.74, "Voronoi_volume_A3": 16.6, "from_the_nearest_Al_site_A": 0.26}, "Al_atom_farthest_off_a_site": {"height_A": 0.05, "neighbours_A": {"Al": [2.53, 2.56, 2.61, 2.63, 2.65, 2.69, 2.88, 2.89, 3.18, 3.3], "Ga": [2.62]}, "next_atom_beyond_those_A": 3.98, "Voronoi_volume_A3": 14.8, "from_the_nearest_Al_site_A": 2.25}, "Ga_to_that_A": 2.62, "host_atoms_well_off_their_sites": 1, "over_the_lowest_form_eV": {"r²SCAN": 0.14}}, {"form": "C", "Ga": {"height_A": 1.94, "neighbours_A": {"Al": [2.72, 2.75, 2.79, 2.83, 2.87, 2.9, 2.91, 2.91, 2.93, 2.93, 2.96]}, "next_atom_beyond_those_A": 3.94, "Voronoi_volume_A3": 17.7, "from_the_nearest_Al_site_A": 0.05}, "Al_atom_farthest_off_a_site": {"height_A": 0.0, "neighbours_A": {"Al": [2.53, 2.54, 2.62, 2.62, 2.62, 2.63, 2.69, 2.86, 2.87, 3.26, 3.27]}, "next_atom_beyond_those_A": 3.95, "Voronoi_volume_A3": 14.7, "from_the_nearest_Al_site_A": 2.28}, "Ga_to_that_A": 4.35, "host_atoms_well_off_their_sites": 1, "over_the_lowest_form_eV": {"r²SCAN": 0.18}}], "lowest_form_over_the_lowest_state_of_Ga_here_eV": {"r²SCAN": 0.24, "PBEsol": 0.14, "RPBE": 0.19}, "main_hops": [{"hop": 1, "between_forms": ["A", "B"], "atoms_that_move_A": [["Ga", 2.33], ["Al", 2.32]], "Ga_at_the_top": {"height_A": 0.24, "neighbours_A": {"Al": [2.49, 2.54, 2.64, 2.66, 2.73, 2.84, 2.84, 2.9, 2.93]}, "next_atom_beyond_those_A": 3.29, "Voronoi_volume_A3": 16.2}, "top_over_its_two_ends_eV": {"r²SCAN": [0.39, 0.25]}, "top_over_the_lowest_form_eV": {"r²SCAN": 0.39}}, {"hop": 2, "between_forms": ["B", "B"], "atoms_that_move_A": [["Al", 2.31], ["Al", 2.31]], "Al_at_the_top": {"height_A": 0.57, "neighbours_A": {"Ga": [2.51], "Al": [2.54, 2.68, 2.74, 2.81, 2.84, 2.91, 2.93]}, "next_atom_beyond_those_A": 3.24, "Voronoi_volume_A3": 17.4}, "top_over_its_two_ends_eV": {"r²SCAN": [0.36, 0.36]}, "top_over_the_lowest_form_eV": {"r²SCAN": 0.5}}, {"hop": 3, "between_forms": ["one that isn't listed", "one that isn't listed"], "atoms_that_move_A": [["Ga", 1.43]], "Ga_at_the_top": {"height_A": 2.22, "neighbours_A": {"Al": [2.47, 2.61, 2.62, 2.67, 2.84, 2.84, 2.98]}, "next_atom_beyond_those_A": 3.29, "Voronoi_volume_A3": 17.9}, "top": "Its higher end, as no barrier was found between the two.", "top_over_the_lowest_form_eV": {"r²SCAN": 0.69}}, {"hop": 4, "between_forms": ["one that isn't listed", "one that isn't listed"], "atoms_that_move_A": [["Al", 1.63]], "Al_at_the_top": {"height_A": 0.64, "neighbours_A": {"Al": [2.56, 2.62, 2.7, 2.71, 2.75, 2.77, 3.01, 3.06], "Ga": [3.2]}, "next_atom_beyond_those_A": 3.37, "Voronoi_volume_A3": 17.8}, "top_over_the_lowest_form_eV": {"r²SCAN": 0.69}}, {"hop": 5, "between_forms": ["one that isn't listed", "one that isn't listed"], "atoms_that_move_A": [["Al", 1.52]], "Al_at_the_top": {"height_A": 1.93, "neighbours_A": {"Al": [2.54, 2.64, 2.65, 2.83, 3.05, 3.07, 3.11, 3.13, 3.18, 3.2]}, "next_atom_beyond_those_A": 3.24, "Voronoi_volume_A3": 18.4}, "top_over_the_lowest_form_eV": {"r²SCAN": 0.74}}, {"hop": 6, "between_forms": ["C", "A"], "atoms_that_move_A": [["Al", 2.75], ["Al", 2.49], ["Ga", 2.2]], "Ga_at_the_top": {"height_A": 0.06, "neighbours_A": {"Al": [2.51, 2.53, 2.6, 2.63, 2.66, 2.68, 2.69, 2.87, 2.9, 3.14]}, "next_atom_beyond_those_A": 3.45, "Voronoi_volume_A3": 14.9}, "top_over_its_two_ends_eV": {"r²SCAN": [0.58, 0.76]}, "top_over_the_lowest_form_eV": {"r²SCAN": 0.76}}], "lowest_route_along_[001]": {"hops_in_a_repeat": 3, "repeat_A": {"[001]": 4.0, "[1-20]": 0.0}, "highest_hop": 2, "migration_barrier_eV": {"r²SCAN": 0.5, "PBEsol": 0.4, "RPBE": 0.35}}, "lowest_route_along_[1-20]": {"hops_in_a_repeat": 8, "repeat_A": {"[001]": 2.0, "[1-20]": 4.47}, "highest_hop": 6, "migration_barrier_eV": {"r²SCAN": 0.76, "PBEsol": 0.67, "RPBE": 0.6}}}], "result": {"in the perfect crystal": {"carried_in_r²SCAN_by": "Ga in place of Al, with one Al vacancy", "activation_energy_eV": {"r²SCAN": 1.42, "PBEsol": 1.32, "RPBE": 1.17}}, "along [001]": {"carried_in_r²SCAN_by": "Ga as an interstitial, or on a site beside an interstitial Al atom", "activation_energy_eV": {"r²SCAN": 0.74, "PBEsol": 0.54, "RPBE": 0.54}}, "along [1-20]": {"carried_in_r²SCAN_by": "Ga in place of Al, with one Al vacancy", "activation_energy_eV": {"r²SCAN": 0.91, "PBEsol": 0.8, "RPBE": 0.74}}, "segregation_energy_eV_negative_if_bound": {"r²SCAN": -0.28, "PBEsol": -0.21, "RPBE": -0.2}, "easiest_top_over_the_lowest_state_in_the_perfect_crystal_eV": {"r²SCAN": 0.46, "PBEsol": 0.33, "RPBE": 0.34}, "easiest_direction_less_the_perfect_crystal_eV": {"r²SCAN": -0.67, "PBEsol": -0.78, "RPBE": -0.63}, "agreement": "The methods agree on the sign. In r²SCAN, PBEsol and RPBE the activation energy is lower along the boundary. They span 0.15 eV, or 19% of the largest.", "with_the_segregation_energy_counted": {"about": "That difference plus the segregation energy is the change in the activation energy of the flux of Ga, while it's dilute and in equilibrium with the perfect crystal. A strongly bound one soon fills its sites, and then gains less.", "easiest_direction_less_the_perfect_crystal_eV": {"r²SCAN": -0.95, "PBEsol": -0.99, "RPBE": -0.82}, "agreement": "The methods agree on the sign. In r²SCAN, PBEsol and RPBE that flux has a lower activation energy along the boundary. They span 0.17 eV, or 17% of the largest."}, "log10_rates": {"about": "The common logarithm of (kT/h) exp(−E/kT), per second, with that activation energy as E. The prefactor is assumed, and entropies and correlation are left out, so it may be off by a few powers of ten.", "at_100_C": {"easiest direction": {"r²SCAN": 2.9, "PBEsol": 5.6, "RPBE": 5.6, "spread": 2.7}, "perfect crystal": {"r²SCAN": -6.3, "PBEsol": -4.9, "RPBE": -2.9, "spread": 3.4}}, "at_400_C": {"easiest direction": {"r²SCAN": 7.6, "PBEsol": 9.1, "RPBE": 9.1, "spread": 1.5}, "perfect crystal": {"r²SCAN": 2.5, "PBEsol": 3.3, "RPBE": 4.4, "spread": 1.9}}}}, "structures": {"of": "Ga as an interstitial, or on a site beside an interstitial Al atom, at the boundary, relaxed in r²SCAN", "cell_A": [[9.9866, 4.4662, 0.0], [0.0, 8.9323, 0.0], [0.0, 0.0, 29.5646]], "boundary_at_z_A": 14.78, "symbols": "Al Al Al Al Al Al Al Al Al Al Al Al Al Al Al Al Al Al Al Al Al Al Al Al Al Al Al Al Al Al Al Al Al Al Al Al Al Al Al Al Al Al Al Al Al Al Al Al Al Al Al Al Al Al Al Al Al Al Al Al Al Al Al Al Al Al Al Al Al Al Al Al Al Al Al Al Al Al Al Al Al Al Al Al Al Al Al Al Al Al Al Al Al Al Al Al Al Al Al Al Al Al Al Al Al Al Al Al Al Al Al Al Al Al Al Al Al Al Al Al Al Al Al Al Al Al Al Al Al Al Al Al Al Al Al Al Al Al Al Al Al Al Al Al Al Al Al Al Al Al Al Al Al Al Al Al Al Al Al Al Ga", "lowest_form_A": [[2.0, 0.94, 0.0], [2.0, 3.58, 1.27], [0.0, 1.78, 1.97], [0.0, 1.78, 27.6], [2.0, 3.58, 28.3], [4.0, 5.4, 0.0], [4.0, 8.05, 1.27], [2.0, 6.25, 1.97], [2.0, 6.25, 27.6], [4.0, 8.05, 28.3], [7.99, 5.4, 0.0], [7.99, 8.05, 1.27], [5.99, 6.25, 1.97], [5.99, 6.25, 27.6], [7.99, 8.05, 28.3], [5.99, 9.87, 0.0], [5.99, 12.52, 1.27], [4.0, 10.72, 1.97], [4.0, 10.72, 27.6], [5.99, 12.52, 28.3], [9.99, 9.87, 0.0], [9.99, 12.52, 1.27], [7.99, 10.72, 1.97], [7.99, 10.72, 27.6], [9.99, 12.52, 28.3], [2.0, 0.02, 2.89], [2.0, 2.66, 3.83], [-0.0, 0.89, 4.69], [0.0, 3.57, 5.58], [2.0, 1.77, 6.47], [0.0, -0.02, 7.37], [0.01, 2.66, 8.25], [2.01, 0.86, 9.14], [2.0, 3.53, 10.04], [0.02, 1.76, 10.9], [0.02, 4.43, 11.84], [2.0, 2.67, 12.79], [0.13, 0.82, 13.47], [0.1, 3.58, 14.8], [0.14, 0.85, 16.1], [2.0, 2.7, 16.8], [0.02, 4.46, 17.73], [0.02, 1.78, 18.68], [1.99, 3.56, 19.54], [2.01, 0.88, 20.43], [0.01, 2.67, 21.32], [-0.0, -0.01, 22.2], [2.0, 1.78, 23.1], [-0.0, 3.58, 23.99], [-0.0, 0.9, 24.88], [2.0, 2.66, 25.74], [2.0, 0.02, 26.67], [4.0, 4.49, 2.89], [3.99, 7.13, 3.83], [1.99, 5.36, 4.68], [2.0, 8.04, 5.58], [3.99, 6.24, 6.47], [2.0, 4.45, 7.36], [2.0, 7.13, 8.26], [3.99, 5.32, 9.14], [4.01, 8.0, 10.04], [2.01, 6.23, 10.91], [2.04, 8.87, 11.81], [4.0, 7.14, 12.79], [2.02, 5.35, 13.51], [2.01, 7.98, 14.79], [2.02, 5.37, 16.07], [4.0, 7.17, 16.8], [2.04, 8.9, 17.77], [2.0, 6.26, 18.67], [4.01, 8.02, 19.53], [3.99, 5.34, 20.43], [2.0, 7.15, 21.31], [2.0, 4.46, 22.21], [3.99, 6.24, 23.1], [2.0, 8.04, 23.99], [2.0, 5.36, 24.88], [3.99, 7.13, 25.74], [3.99, 4.49, 26.67], [7.99, 4.49, 2.89], [7.99, 7.13, 3.83], [5.99, 5.36, 4.68], [5.99, 8.04, 5.58], [7.99, 6.24, 6.47], [6.0, 4.45, 7.37], [5.99, 7.12, 8.25], [7.99, 5.32, 9.15], [8.0, 8.03, 9.97], [5.98, 6.22, 10.9], [5.98, 8.9, 11.85], [8.0, 7.16, 12.54], [5.88, 5.28, 13.48], [5.92, 8.06, 14.8], [5.86, 5.32, 16.1], [7.99, 7.19, 17.02], [5.98, 8.93, 17.73], [5.98, 6.25, 18.68], [7.99, 8.05, 19.6], [8.0, 5.34, 20.42], [5.99, 7.14, 21.32], [6.0, 4.46, 22.2], [7.99, 6.24, 23.1], [5.99, 8.04, 23.99], [5.99, 5.36, 24.88], [7.99, 7.13, 25.73], [7.99, 4.48, 26.67], [5.99, 8.95, 2.89], [5.99, 11.6, 3.83], [3.99, 9.82, 4.68], [3.99, 12.5, 5.58], [5.99, 10.7, 6.48], [4.0, 8.91, 7.37], [4.0, 11.59, 8.26], [5.99, 9.8, 9.15], [6.0, 12.47, 10.06], [4.0, 10.7, 10.9], [3.97, 13.34, 11.81], [6.0, 11.57, 12.8], [3.98, 9.81, 13.51], [4.0, 12.45, 14.79], [3.98, 9.84, 16.07], [6.01, 11.6, 16.78], [3.96, 13.37, 17.77], [4.0, 10.73, 18.67], [6.0, 12.5, 19.52], [5.99, 9.82, 20.42], [4.0, 11.61, 21.31], [4.0, 8.93, 22.2], [5.99, 10.71, 23.1], [3.99, 12.51, 23.99], [3.99, 9.83, 24.88], [5.99, 11.6, 25.74], [5.99, 8.95, 26.67], [9.99, 8.95, 2.89], [9.99, 11.6, 3.83], [7.98, 9.83, 4.68], [7.99, 12.5, 5.58], [9.99, 10.7, 6.47], [7.99, 8.92, 7.34], [7.99, 11.59, 8.26], [10.0, 9.8, 9.15], [9.99, 12.47, 10.06], [7.99, 10.69, 10.92], [7.99, 13.34, 11.86], [9.98, 11.57, 12.79], [8.0, 9.73, 13.5], [8.01, 12.28, 14.77], [7.99, 9.76, 16.07], [9.99, 11.6, 16.78], [8.0, 13.38, 17.71], [7.99, 10.72, 18.66], [9.99, 12.5, 19.52], [9.99, 9.82, 20.42], [7.99, 11.61, 21.31], [7.99, 8.93, 22.22], [9.99, 10.71, 23.1], [7.99, 12.51, 23.99], [7.99, 9.83, 24.89], [9.99, 11.6, 25.74], [9.99, 8.95, 26.67], [-1.99, 1.61, 14.79]], "top_of_the_easiest_route_A": [[2.0, 0.94, 0.0], [2.0, 3.58, 1.27], [0.0, 1.78, 1.97], [0.0, 1.78, 27.6], [2.0, 3.58, 28.3], [4.0, 5.4, 0.0], [4.0, 8.05, 1.27], [2.0, 6.25, 1.97], [2.0, 6.25, 27.6], [4.0, 8.05, 28.3], [7.99, 5.4, 0.0], [7.99, 8.05, 1.27], [5.99, 6.25, 1.97], [5.99, 6.25, 27.6], [7.99, 8.05, 28.3], [5.99, 9.87, 0.0], [5.99, 12.52, 1.27], [4.0, 10.72, 1.97], [4.0, 10.72, 27.6], [5.99, 12.52, 28.3], [9.99, 9.87, 0.0], [9.99, 12.52, 1.27], [7.99, 10.72, 1.97], [7.99, 10.72, 27.6], [9.99, 12.52, 28.3], [2.0, 0.0, 2.89], [2.0, 2.63, 3.83], [-0.0, 0.85, 4.68], [-0.0, 3.51, 5.57], [2.0, 1.7, 6.46], [0.0, -0.1, 7.36], [0.0, 2.56, 8.24], [2.0, 0.75, 9.13], [2.0, 3.43, 10.01], [0.0, 1.64, 10.9], [2.37, 1.39, 15.01], [0.04, 0.72, 13.5], [-0.01, 3.52, 14.79], [-0.12, 1.0, 16.08], [1.96, 2.9, 17.01], [-0.02, 4.6, 17.76], [-0.0, 1.92, 18.69], [2.01, 3.72, 19.6], [2.01, 0.99, 20.4], [0.0, 2.78, 21.32], [0.01, 0.08, 22.2], [2.0, 1.85, 23.09], [0.0, 3.64, 24.0], [0.0, 0.94, 24.88], [2.0, 2.7, 25.73], [2.0, 0.04, 26.67], [3.99, 4.47, 2.89], [3.99, 7.1, 3.83], [1.99, 5.32, 4.68], [2.0, 7.98, 5.57], [4.0, 6.16, 6.47], [1.99, 4.37, 7.35], [1.99, 7.03, 8.25], [4.0, 5.21, 9.15], [4.0, 7.87, 10.03], [1.99, 6.09, 10.89], [1.95, 8.71, 11.76], [4.0, 6.87, 12.74], [1.98, 5.16, 13.49], [1.9, 7.71, 14.66], [1.98, 5.43, 16.07], [4.03, 7.38, 16.64], [2.03, 9.07, 17.62], [2.01, 6.4, 18.64], [3.99, 8.16, 19.47], [4.0, 5.48, 20.42], [2.01, 7.25, 21.3], [2.01, 4.55, 22.22], [3.99, 6.32, 23.09], [2.0, 8.1, 23.99], [2.0, 5.41, 24.89], [4.0, 7.17, 25.73], [4.0, 4.5, 26.67], [7.99, 4.47, 2.89], [7.98, 7.1, 3.83], [5.99, 5.31, 4.68], [5.99, 7.98, 5.58], [7.99, 6.17, 6.47], [5.99, 4.36, 7.36], [5.99, 7.02, 8.25], [7.99, 5.22, 9.14], [8.01, 7.88, 10.02], [6.0, 6.08, 10.9], [6.05, 8.71, 11.77], [8.04, 6.97, 12.76], [6.03, 5.16, 13.5], [6.14, 7.73, 14.63], [6.03, 5.46, 16.08], [7.99, 7.3, 16.82], [6.0, 9.07, 17.75], [5.98, 6.41, 18.65], [7.99, 8.15, 19.54], [7.99, 5.46, 20.45], [5.99, 7.25, 21.31], [5.99, 4.55, 22.22], [7.99, 6.32, 23.1], [5.99, 8.1, 23.99], [5.99, 5.41, 24.89], [7.99, 7.16, 25.74], [7.99, 4.5, 26.67], [5.99, 8.94, 2.89], [5.99, 11.57, 3.83], [3.99, 9.78, 4.68], [3.99, 12.45, 5.58], [5.99, 10.63, 6.46], [3.99, 8.83, 7.36], [4.0, 11.5, 8.24], [6.0, 9.68, 9.13], [6.0, 12.34, 10.06], [4.0, 10.57, 10.87], [4.0, 13.18, 11.85], [5.94, 11.42, 12.84], [1.99, 2.55, 12.65], [4.02, 12.65, 14.93], [5.18, 10.12, 15.35], [6.08, 11.86, 16.97], [4.0, 13.57, 17.74], [4.01, 10.85, 18.59], [5.99, 12.64, 19.59], [5.99, 9.93, 20.42], [4.0, 11.7, 21.3], [4.0, 9.01, 22.19], [5.99, 10.78, 23.09], [3.99, 12.56, 23.99], [3.99, 9.87, 24.87], [5.99, 11.63, 25.74], [5.99, 8.97, 26.67], [9.99, 8.93, 2.89], [9.98, 11.57, 3.83], [7.99, 9.78, 4.68], [7.98, 12.44, 5.58], [9.98, 10.64, 6.47], [7.99, 8.83, 7.36], [7.98, 11.49, 8.25], [9.97, 9.69, 9.14], [9.97, 12.34, 10.02], [7.97, 10.58, 10.91], [7.99, 13.21, 11.85], [9.96, 11.44, 12.76], [7.97, 9.66, 13.51], [8.06, 12.46, 14.76], [7.99, 9.95, 16.07], [9.99, 11.73, 16.8], [8.0, 13.54, 17.8], [8.01, 10.85, 18.7], [10.02, 12.62, 19.52], [10.0, 9.93, 20.43], [8.0, 11.71, 21.32], [7.99, 9.02, 22.2], [9.99, 10.79, 23.1], [7.99, 12.57, 23.99], [7.99, 9.87, 24.88], [9.99, 11.63, 25.74], [9.98, 8.97, 26.68], [-0.02, 4.3, 11.84], [3.99, 9.39, 13.26]]}, "notes_on_the_results": {"doubts": ["For Ga as an interstitial, or on a site beside an interstitial Al atom, at the boundary: its highest hop along [1-20] moves 3 atoms at once, by 7.4 Å in all, in a cell only 8.9 Å wide, so its barrier may depend on that width."]}, "run_times": ["search for forms and paths on the learned potential PET-MAD, 29 runs (107 to 161 atoms): 1 to 1,800 s each on 8 vCPUs (AMD EPYC, AMD EPYC 9755, Intel Xeon).", "search for forms and paths on the learned potential PET-MAD, 4 runs (159 to 161 atoms): 31 to 5,745 s each on 16 vCPUs (AMD EPYC, AMD EPYC 9755, Intel Xeon).", "r²SCAN relaxations of forms, paths and saddles in the DFT code, 59 runs (107 to 161 atoms): 48 to 929 s each on 8 vCPUs (AMD EPYC, Intel Xeon).", "r²SCAN single point, with a search for lower electronic states, in the DFT code, 25 runs (107 to 161 atoms): 12 to 28 s each on one H200.", "PBEsol stresses of the perfect crystal, for its lattice, in the DFT code (1 atoms): 4 s on 16 vCPUs (AMD EPYC).", "PBEsol single point, with a search for lower electronic states, in the DFT code, 9 runs (107 to 161 atoms): 13 to 21 s each on one H200.", "RPBE stresses of the perfect crystal, for its lattice, in the DFT code (1 atoms): 4 s on 16 vCPUs (AMD EPYC).", "RPBE single point, with a search for lower electronic states, in the DFT code, 10 runs (107 to 161 atoms): 10 to 20 s each on one H200.", "r²SCAN relaxations of forms, paths and saddles in the DFT code, 5 runs (159 atoms): 7 to 31 s each on one H100.", "force constants on the learned potential PET-MAD, from which DFT's optimiser starts, 3 runs (159 atoms): 60 to 133 s each on 8 vCPUs (AMD EPYC, AMD EPYC 9755, Intel Xeon).", "r²SCAN single point, with a search for lower electronic states, in the DFT code, 7 runs (107 to 159 atoms): 13 to 34 s each on one H100.", "PBEsol single point, with a search for lower electronic states, in the DFT code, 5 runs (107 to 159 atoms): 11 to 22 s each on one H100.", "RPBE single point, with a search for lower electronic states, in the DFT code, 4 runs (159 atoms): 15 to 23 s each on one H100.", "r²SCAN single point, with a search for lower electronic states, in the DFT code (160 atoms): 189 s on 16 vCPUs (AMD EPYC).", "PBEsol single point, with a search for lower electronic states, in the DFT code (160 atoms): 111 s on 16 vCPUs (AMD EPYC).", "RPBE single point, with a search for lower electronic states, in the DFT code (160 atoms): 113 s on 16 vCPUs (AMD EPYC).", "r²SCAN single point, with a search for lower electronic states, in the DFT code (108 atoms): 119 s on 8 vCPUs (AMD EPYC).", "PBEsol single point, with a search for lower electronic states, in the DFT code (108 atoms): 39 s on 8 vCPUs (AMD EPYC).", "RPBE single point, with a search for lower electronic states, in the DFT code (108 atoms): 50 s on 8 vCPUs (AMD EPYC)."]}